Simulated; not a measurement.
{"material": "Fd-3m C(110) on P-4m2 InGaSb₂(100) [zincblende (110)]", "family": "junctions of semiconductors and insulators", "design": {"substrate": "InGaSb2", "film": "C", "fit": 1}, "method": "One abrupt interface between two stoichiometric slabs in vacuum, at 0 K, with the film strained to the substrate. Indices are on the axes of each space group's standard setting. Each crystal was relaxed beforehand in r²SCAN+rVV10 in VASP. The learned potential PET-MAD ranked its faces and endings, and with D3 chose the arrangement, and but for magnetic metals and some other magnets set the film's thinning and inner displacements and each slab's far face, which DFT holds as they are. r²SCAN+rVV10 in our DFT code (PAW, 480 eV, dipole correction) relaxed up to 6 Å on each side of the interface, and the same atoms of each slab alone, for up to three pairs of endings. The values are those of the pair with the highest work of separation less the cost of its two cuts, which is the potential's less what the bare slabs gain in DFT. A bare slab of diamond, Si, Ge or SiC is then run again, as a single point, from alternating spins on its atoms that lack a fourth neighbour. If that lowers it by over 0.02 J/m², the joined cell is run from the same start. A cell that spin lowers by over 0.005 J/m², and leaves with a force of over 0.3 eV/Å, is relaxed again with it, and each cell's lowest state counts. That is done for the first pair of endings, and for any other that trails it by less than the first's bare slabs gain plus 0.15 J/m², and their ranking then counts each joined cell's gain too. Band edges are those of the unstrained bulk crystals in HSE06, plus any spin–orbit shift, lined up by the atoms' potentials in each slab's middle, and followed to the interface along any field there. The spin–orbit shifts of InGaSb₂ are HSE06's own, on that build. They're how far the whole zone's edges move, against the mean potential, when the coupling is turned on.", "check_against_measurements": {"summary": "The valence offsets were compared with published measurements on 103 pairs, whatever face was measured, and the conduction offsets on 40, many of them derived from measured gaps. They were 0.91 and 0.93 eV off (root mean square). Half of the valence offsets were within 0.38 eV, but 19 missed by over 1 eV, and the worst by 3.9 eV. Sorted afterwards, those with a face that is said to be made neutral by a partly filled plane, or with a warning of a field, did no better than predicting no change, and those with a gap of over 6 eV were about 1.2 eV off. The work and the dipole are unchecked. About a fifth of the library was added after this comparison: most of its magnets, ordered alloys and semimetals, every crystal of over 24 atoms, and those with Pr, Nd or a noble gas.", "properties": {"valence offset": {"bar": "missed, with a mean error in a change of 0.92 eV, against a bar of 0.35 and 1.76 for predicting no change", "least_change_taken_as_resolved": "0.95 eV"}, "conduction offset": {"bar": "missed, with a mean error in a change of 0.70 eV, against a bar of 0.35 and 1.42 for predicting no change", "least_change_taken_as_resolved": "0.95 eV"}}}, "known_limit": "Our DFT code often warns that a k-mesh, which is shifted off Γ, lacks the crystal's symmetry. For 107 bulk crystals with that warning, the HSE06 gaps were within 0.1 eV of VASP's. Its effect on the slabs is untested.", "warnings": ["Under this face, InGaSb₂'s ordered cell has planes with unlike shares of In and Ga, where a random alloy's are alike. So its bare levels and the values belong to this ordering and ending, and needn't be the alloy's.", "InGaSb₂ is a small ordered cell, which stands for a crystal whose mixed atoms are usually disordered. Its gap and band edges may differ from a random one's by a few tenths of an eV.", "Nothing tests how far the two crystals would react in time, or whether this interface could be grown. Other faces, endings or oxygen contents can give very different values."], "caution": "Some of these results are doubtful; see the notes after them.", "substrate": {"formula": "InGaSb2", "space_group": "P-4m2", "lattice_lengths_A": [4.445, 4.445, 6.388], "face": "(100)", "cells_in_the_ending": 1, "outer_planes_before_relaxing": "GaSb, InSb at 2.2 Å", "on_the_relaxed_bare_face": "each element's outermost atom lies at a depth of 0.0 Å for Sb, 0.9 Å for Ga and 2.4 Å for In", "hse06_gap_eV": 0.08, "r2scan_rvv10_gap_without_spin_orbit_coupling_eV": 0.06, "spin_orbit_coupling_included": true, "bare_ionisation_energy_eV": 4.56, "bare_electron_affinity_eV": 4.48}, "film": {"formula": "C", "space_group": "Fd-3m", "lattice_lengths_A": [3.559, 3.559, 3.559], "face": "(110)", "cells_in_the_ending": 1, "outer_planes_before_relaxing": "C₂, C₂ at 1.3 Å, C₂ at 2.5 Å", "note": "The lattice lengths are the unstrained crystal's, and the bare levels the strained film's.", "hse06_gap_eV": 5.3, "r2scan_rvv10_gap_without_spin_orbit_coupling_eV": 4.34, "spin_orbit_coupling_included": false, "bare_ionisation_energy_eV": 6.9, "bare_electron_affinity_eV": 1.6}, "fit": "3 cells of C(110) on 1 of InGaSb₂(100), with [1-1-2] along [010], in 28.4 Å² and 92 atoms; the film is strained by +3.6% and +2.0% in the plane and −0.3% along its normal", "values": {"valence_offset_eV": -0.52, "conduction_offset_eV": 4.7, "work_of_separation_J_per_m2": 2.11, "shortest_distance_across_A": 2.01, "interface_dipole_eV": 1.81, "alignment": "straddling (type I), with the lower conduction edge in InGaSb₂ and the higher valence edge in InGaSb₂"}, "standard_errors": {"valence_offset_eV": 0.2, "conduction_offset_eV": 0.2, "interface_dipole_eV": 0.2}, "definitions": {"valence_offset_eV": "The film's valence edge less the substrate's.", "conduction_offset_eV": "The film's conduction edge less the substrate's.", "work_of_separation_J_per_m2": "The energy to part the interface into two relaxed slabs, with the film still strained.", "shortest_distance_across_A": "The shortest distance between an atom of the substrate and one of the film.", "interface_dipole_eV": "How far joining raises the film's levels against the substrate's, from where a common vacuum level puts them.", "standard_errors": "Rough allowances for tied endings, a field in a slab, charge in r²SCAN's bands or a semimetal's gap on the k-mesh. They aren't statistical, and leave out the method's own error."}, "search": ["the learned potential PET-MAD, with D3's dispersion, relaxed 32 placings of 2 pairs of endings, and has a work of separation of 2.42 J/m² for this one", "InGaSb₂ ends, before relaxing and in one cell of its face, in GaSb, InSb at 2.2 Å", "C ends, before relaxing and in one cell of its face, in C₂, C₂ at 1.3 Å, C₂ at 2.5 Å", "InGaSb₂'s indices are on its ordered cell's axes, and its (100) is the (110) face of its parent zincblende", "the far face of C, away from the interface, is capped with hydrogen, which the count of atoms includes"], "other_endings": [], "bonding": "shortest distance across 2.01 Å (C–Ga, the film's atom first); contacts within 1.17 times their covalent radii and 0.7 Å of both atoms' shortest: C–Ga 10.6 per nm² at 2.01–2.12 Å, C–Sb 10.6 per nm² at 2.18–2.38 Å", "structure": {"cell_A": [[4.445, 0.0, 0.0], [0.0, 6.388, 0.0], [0.0, 0.0, 50.4]], "symbols": "In Sb Ga Sb In Sb Ga Sb In Sb Ga Sb In Sb Ga Sb In Sb Ga Sb C C C C C C C C C C C C C C C C C C C C C C H H C C C C C C C C C C C C C C C C C C C C C C H H C C C C C C C C C C C C C C C C C C C C C C H H", "substrate_atoms": 20, "positions_from_the_learned_potential_A": [[4.44, 5.94, 8.29], [2.22, 4.46, 7.54], [2.23, 3.25, 9.92], [0.0, 1.75, 9.98], [0.0, 0.0, 12.2], [2.22, 4.68, 12.2], [2.22, 3.19, 14.42], [0.0, 1.71, 14.42], [0.0, 0.0, 16.64], [2.22, 4.68, 16.64], [2.22, 3.19, 18.87], [0.0, 1.71, 18.87], [0.0, 0.0, 21.09], [2.22, 4.68, 21.09], [2.22, 3.17, 23.27], [4.44, 1.72, 23.32], [0.03, 6.31, 25.43], [2.25, 4.63, 25.54], [2.27, 4.21, 28.17], [4.18, 1.28, 27.98], [0.98, 5.16, 41.94], [3.98, 4.59, 41.94], [3.22, 5.14, 40.72], [3.22, 0.35, 40.72], [1.0, 5.14, 39.47], [3.96, 4.61, 39.47], [3.22, 5.14, 38.22], [3.22, 0.35, 38.22], [1.0, 5.14, 36.97], [3.96, 4.61, 36.97], [3.22, 5.14, 35.71], [3.22, 0.35, 35.71], [1.0, 5.14, 34.46], [3.96, 4.61, 34.46], [3.22, 5.14, 33.21], [3.22, 0.35, 33.21], [1.0, 5.14, 31.95], [3.96, 4.61, 31.94], [3.21, 5.13, 30.67], [3.24, 0.35, 30.67], [0.97, 5.14, 29.41], [3.98, 4.54, 29.39], [1.47, 4.82, 42.86], [3.5, 4.93, 42.86], [2.46, 0.9, 41.94], [1.02, 0.33, 41.94], [0.25, 0.88, 40.72], [0.26, 2.48, 40.72], [2.48, 0.88, 39.47], [1.0, 0.35, 39.47], [0.26, 0.88, 38.22], [0.26, 2.48, 38.22], [2.48, 0.88, 36.97], [1.0, 0.35, 36.97], [0.26, 0.88, 35.71], [0.26, 2.48, 35.71], [2.48, 0.88, 34.46], [1.0, 0.35, 34.46], [0.26, 0.88, 33.21], [0.26, 2.48, 33.21], [2.48, 0.88, 31.95], [1.0, 0.35, 31.96], [0.28, 0.87, 30.71], [0.28, 2.46, 30.72], [2.47, 0.97, 29.44], [1.04, 0.32, 29.43], [2.95, 0.56, 42.86], [0.53, 0.67, 42.86], [3.94, 3.03, 41.94], [2.5, 2.46, 41.94], [1.74, 3.01, 40.72], [1.74, 4.61, 40.72], [3.96, 3.01, 39.47], [2.48, 2.48, 39.47], [1.74, 3.01, 38.22], [1.74, 4.61, 38.22], [3.96, 3.01, 36.97], [2.48, 2.48, 36.97], [1.74, 3.01, 35.71], [1.74, 4.61, 35.71], [3.96, 3.01, 34.46], [2.48, 2.48, 34.46], [1.74, 3.01, 33.21], [1.74, 4.61, 33.21], [3.96, 3.01, 31.96], [2.48, 2.48, 31.96], [1.72, 3.03, 30.72], [1.72, 4.62, 30.7], [3.93, 3.0, 29.54], [2.47, 2.52, 29.51], [4.43, 2.69, 42.86], [2.02, 2.8, 42.86]], "relaxed_positions_A": [[4.44, 5.94, 8.29], [2.22, 4.46, 7.54], [2.23, 3.25, 9.92], [0.0, 1.75, 9.98], [0.0, 0.0, 12.2], [2.22, 4.68, 12.2], [2.22, 3.19, 14.42], [0.0, 1.71, 14.42], [0.0, 0.0, 16.64], [2.22, 4.68, 16.64], [2.22, 3.19, 18.87], [0.0, 1.71, 18.87], [0.0, 0.0, 21.09], [2.22, 4.68, 21.09], [2.22, 3.17, 23.3], [4.45, 1.71, 23.3], [0.03, 6.29, 25.42], [2.26, 4.61, 25.54], [2.26, 4.24, 28.17], [4.15, 1.29, 27.92], [0.97, 5.2, 41.91], [3.98, 4.63, 41.91], [3.21, 5.18, 40.69], [3.22, 0.39, 40.69], [0.99, 5.18, 39.44], [3.95, 4.65, 39.44], [3.21, 5.18, 38.19], [3.21, 0.39, 38.19], [0.99, 5.18, 36.94], [3.95, 4.65, 36.94], [3.21, 5.18, 35.68], [3.21, 0.39, 35.68], [0.99, 5.18, 34.43], [3.95, 4.65, 34.43], [3.21, 5.18, 33.18], [3.21, 0.39, 33.18], [0.99, 5.19, 31.92], [3.95, 4.65, 31.91], [3.21, 5.17, 30.64], [3.23, 0.39, 30.64], [0.96, 5.18, 29.37], [3.97, 4.57, 29.37], [1.46, 4.86, 42.83], [3.49, 4.97, 42.83], [2.45, 0.94, 41.91], [1.01, 0.37, 41.91], [0.25, 0.92, 40.69], [0.25, 2.52, 40.69], [2.47, 0.92, 39.44], [0.99, 0.39, 39.44], [0.25, 0.92, 38.19], [0.25, 2.52, 38.19], [2.47, 0.92, 36.94], [0.99, 0.39, 36.94], [0.25, 0.92, 35.68], [0.25, 2.52, 35.68], [2.47, 0.92, 34.43], [0.99, 0.39, 34.43], [0.25, 0.92, 33.18], [0.25, 2.52, 33.18], [2.47, 0.92, 31.91], [0.99, 0.38, 31.92], [0.27, 0.91, 30.67], [0.28, 2.49, 30.68], [2.46, 1.01, 29.4], [1.03, 0.36, 29.38], [2.94, 0.6, 42.83], [0.53, 0.71, 42.83], [3.94, 3.07, 41.91], [2.49, 2.5, 41.91], [1.73, 3.05, 40.69], [1.74, 4.65, 40.69], [3.96, 3.05, 39.44], [2.47, 2.52, 39.44], [1.73, 3.05, 38.19], [1.73, 4.65, 38.19], [3.95, 3.05, 36.94], [2.47, 2.52, 36.94], [1.73, 3.05, 35.68], [1.73, 4.65, 35.68], [3.95, 3.05, 34.43], [2.47, 2.52, 34.43], [1.73, 3.05, 33.18], [1.73, 4.65, 33.18], [3.95, 3.05, 31.93], [2.47, 2.52, 31.93], [1.72, 3.07, 30.69], [1.71, 4.66, 30.66], [3.92, 3.05, 29.52], [2.47, 2.57, 29.47], [4.42, 2.73, 42.83], [2.01, 2.84, 42.83]], "largest_force_eV_per_A": 0.145}, "spins_of_the_dangling_bonds": ["from a start with alternating spins, and in our DFT code's spheres, the 6 atoms with dangling bonds on C's joining face keep 0.25 to 0.26 µB, of both signs, when it's bare, and next to none in the joined cell", "spin on the dangling bonds of its joining face lowers C's bare slab by 0.23 J/m², once it's relaxed again", "starting the dangling bonds with spin lowers the joined cell by next to nothing"], "notes_on_the_results": {"warnings": ["Spin–orbit coupling may close or invert InGaSb₂'s gap, so its edges may be out by a few tenths of an eV.", "Alone, the slab of C has states deep in its gap, as a face that isn't fully reconstructed does. Its bare levels, the dipole and the work may therefore be far from a real surface's, and so may the line-up where the crystals hardly bond.", "In r²SCAN's narrower gaps the two crystals' bands overlap, so charge that passes between them may make the offsets too small.", "The crystals have begun to react or mix, and the values include that. These atoms have lost at least half of their shortest bonds to their own crystal, and are bonded to the other: 1 Ga of InGaSb₂ (from Sb to C) and 1 Sb of InGaSb₂ (from Ga to C).", "The dangling bonds' spins were started only in the collinear ways that the method names, on structures that were found without them. r²SCAN often favours magnetism too much, and the real face may have none.", "DFT also relaxed another pair of endings, which ranked 0.45 J/m² behind before those spins were tried. That is more than the spins are likely to make up, so it wasn't run with them, and its values aren't given.", "The comparison with measurements had no search of the whole zone, and took every spin–orbit shift from r²SCAN, so it doesn't test how the edges of InGaSb₂ are found here."]}, "run_times": ["structure search with the learned potential PET-MAD and D3 (92 atoms): 230 s on 16 vCPUs (AMD EPYC).", "r²SCAN+rVV10 potentials and edges of a bulk crystal in our DFT code, 2 runs (2 to 4 atoms): 4 to 7 s each on 16 vCPUs (AMD EPYC).", "HSE06 band edges of a bulk crystal in our DFT code, 2 runs (2 to 4 atoms): 4 to 6 s each on 16 vCPUs (AMD EPYC).", "r²SCAN+rVV10 relaxation of a slab in our DFT code, 5 runs (20 to 92 atoms): 35 to 1,062 s each on 16 vCPUs (AMD EPYC, Intel Xeon).", "r²SCAN+rVV10 single point of a slab in our DFT code, 5 runs (20 to 92 atoms): 20 to 84 s each on 16 vCPUs (AMD EPYC, Intel Xeon).", "r²SCAN+rVV10 single point of a slab, from further starts of its spins, in our DFT code, 3 runs (72 to 92 atoms): 32 to 157 s each on 16 vCPUs (AMD EPYC, Intel Xeon).", "r²SCAN+rVV10 relaxation of a slab, from further starts of its spins, in our DFT code (72 atoms): 366 s on 16 vCPUs (Intel Xeon).", "HSE06 band edges of InGaSb₂, at listed points and over the zone, in our DFT code (4 atoms): 8 s on 16 vCPUs (AMD EPYC).", "HSE06 band edges of InGaSb₂ over the zone, without and with spin–orbit coupling, each started from r²SCAN, in our DFT code (4 atoms): 70 s on 16 vCPUs (Intel Xeon).", "HSE06 band edges of C, at listed points and over the zone, in our DFT code (2 atoms): 6 s on 16 vCPUs (AMD EPYC)."]}